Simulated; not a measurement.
{"formula": "HgGeF5", "space_group": "P-1", "property": "band gap", "method": {"name": "HSE06, without phonons or spin–orbit coupling, but for the values that name the coupling", "program": "dft", "known_error": "In our tests on 31 oxides and halides of Zn, Cd, Ga, In, Ge, Sn or Sb, HSE06's gap was nearly always narrower than the measured one, by 0.55 eV on average."}, "notes": ["The change that spin–orbit coupling makes to the gap is from HSE06 made self-consistent with it.", "Coordinates of k are in the reciprocal axes of the conventional cell."], "caution": "The crystal's structure or ground state is in some doubt; see the notes after the results.", "values": {"band_gap_eV": 3.69, "gap_type": "indirect", "valence_top_at": "zone-boundary point k = (0.5, 0.5, 0.5)", "conduction_bottom_at": "zone-boundary point k = (0, 0, 0.5)", "least_direct_gap_eV": 4.22, "least_direct_gap_at": "zone-boundary point k = (0.5, 0, 0.5)", "band_gap_with_spin_orbit_eV": 3.68, "least_direct_gap_with_spin_orbit_eV": 4.21}, "structure": {"cell": {"a": 5.506, "b": 5.641, "c": 7.128, "alpha": 69.27, "beta": 80.82, "gamma": 92.34}, "sites": [["Hg", "2i", 0.4124, 0.5965, 0.3385], ["Ge", "1a", 0, 0, 0], ["Ge", "1b", 0, 0, 0.5], ["F", "2i", -0.0138, 0.3324, 0.3896], ["F", "2i", 0.1143, 1.0483, 0.7242], ["F", "2i", 0.2427, 0.7961, 0.0646], ["F", "2i", 0.2033, 0.2633, 0.9669], ["F", "2i", 0.3087, 0.0401, 0.3724]], "relaxed_in": "r²SCAN+rVV10", "starting_structure": "a guess, made by putting other elements into another crystal's structure, and relaxing or resizing it with learned potentials"}, "ground_state": {"method": "r²SCAN+rVV10", "program": "dft", "energy_above_hull_meV_per_atom": 0, "band_gap_eV": 2.92, "band_gap_with_spin_orbit_eV": 2.89, "magnetic_order": "none"}, "notes_on_the_results": {"notes": ["The remaining notes are on the crystal's structure and ground state.", "The crystal's relaxation moved far from the starting structure."]}, "run_times": {"this_property": ["HSE06 single point with band energies, 2 runs (14 atoms): 20 s (18 k-points, bands at 2 k-points) and 51 s (48 k-points, bands at 6 k-points) on 16 vCPUs (Intel Xeon).", "HSE06+SOC single point with band energies (14 atoms, 18 k-points, bands at 2 k-points): 73 s on 16 vCPUs (Intel Xeon).", "Together these used 38 vCPU-minutes."]}}